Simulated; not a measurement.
{"property": "ideal tensile strength", "host": "Ge", "host_structure": "diamond-cubic", "load": "tension along [1 1 1]", "guest": "Bi on 1 of 16 Ge sites", "cell": "Ge15Bi", "series": ["The ideal strength of diamond-cubic Ge in tension along [1 1 1], with a guest on 1 of 16 Ge sites", "The ideal strength of diamond-cubic Ge in tension along [1 1 1], by its share of Bi on Ge sites"], "definition": "The crystal is stretched along [1 1 1], which is z, with its atoms and the other five stresses relaxed. The x axis is along [1 -1 0]. The guests form an ordered, neutral superlattice, whether or not so much would dissolve. Its planes of guests can set the peak, so a random solution's strength may be quite different. The ideal strength is the first peak of the true stress against the engineering strain, along a path that keeps the cell's periodicity and the symmetry that the load leaves. It is an upper bound for a crystal with no defects, and real ones usually fail far below it.", "method": "r²SCAN, PBEsol and RPBE each relaxed the crystal and followed its own path, in VASP 6.6.1 (a patched build), in a cell of 16 atoms with 216 k-points and Gaussian smearing of 0.1 eV. All values are from plane waves to 600 eV and the PAW datasets Ge_d_GW and Bi_d_GW. Stresses were corrected for the basis's Pulay stress. An optimiser of ours relaxed whatever the load's symmetry leaves free, until what was left should change the stress by about 1% or 0.02 GPa, though a point, even the peak, can be some 6% high where the crystal is about to give way. The highest point was then nudged, within that symmetry, and relaxed again more tightly. A fall of under 2% or 0.1 GPa isn't counted as a peak. The peak is the highest calculated point, so its strain can be off by half a step, and its stress can be about 2% low. HSE06 is a single point at r²SCAN's peak, on 8 k-points. Its stress is the slope of its energy along that path, with r²SCAN's change to the finer mesh added, so it only estimates its own peak. The runs had no spin, and at the highest stress a start from parallel moments found no lower state. With no load, the cell was also relaxed from a shake, which found nothing over 0.015 eV lower. It was then relaxed with each unlike bond of the guest pulled open by 1 Å, which found nothing over 0.01 eV lower. The pure host's path, on its own usual k-mesh, was tested near its highest stress, and further back if it was unstable there. The test took the phonons by finite displacements (Phonopy), at the 16 wavevectors of a supercell of 32 atoms with 54 k-points, and long waves in every direction from the elastic constants under that stress. It misses instabilities at other wavevectors, and any that has healed by that strain. Wavevectors are in the conventional cell's reciprocal vectors. Gaps are those on the k-mesh. There is no spin–orbit coupling, zero-point motion or temperature.", "known_errors": "Values of this sort haven't been checked against measurements. In a sample of cases, a finer k-mesh with less smearing moved most peaks by under 1%, but several metals' by up to 7%. Where a curve pauses, the mesh can also decide whether that pause counts as the first peak, and so change the value severalfold. Single points in a second code, our DFT code, on the same structures gave most peak stresses within 2%, and all over 1 GPa within 6%. Where PBEsol's peak was estimated in the same way as HSE06's, as a test, it missed that functional's own by 1% at the median, but by over 10% in a few cases. With free carriers the first slope is less certain than the peak. On the finer mesh with less smearing it rose by 6% with B in Si, though it didn't move with Si in AlN.", "doubts": ["Some of these results are doubtful; see the notes after them."], "peak_stress_GPa": {"r2SCAN": 11.2, "PBEsol": 10.9, "RPBE": 8.63, "HSE06": 11.8}, "agreement": "The methods span 3.17 GPa, or 30% of their mean size.", "strain_at_the_peak_percent": {"r2SCAN": 17.5, "PBEsol": 17.5, "RPBE": 16.2}, "how_the_path_ends": {"r2SCAN, PBEsol and RPBE": "The stress passes through a smooth peak."}, "earlier_instability": "Whether a distortion that the path forbids sets in earlier wasn't tested. In r²SCAN, in the pure host, no tested phonon or long wave is clearly unstable at a strain of 15.0%, where the stress is 98% of its highest.", "pure_host_peak_stress_on_the_same_k_points_GPa": {"r2SCAN": 14.6, "PBEsol": 13.6, "RPBE": 10.9}, "change_from_the_pure_host_percent": {"r2SCAN": -22.9, "PBEsol": -19.9, "RPBE": -20.8}, "agreement_on_the_change": "The methods agree on the sign. They span 3 percentage points, or 14% of their mean size.", "unstrained_crystal": {"space_group": "F-43m (216)", "conventional_cell_to_which_the_indices_refer_as_a_mean_over_the_supercell": {"r2SCAN": {"a_ang": 5.795}, "PBEsol": {"a_ang": 5.78}, "RPBE": {"a_ang": 5.945}}, "volume_that_the_guest_adds_good_to_about_1_r2SCAN_ang3": 22.5, "structure_r2SCAN": {"cell_ang": [[-4.098, -2.366, 6.691], [4.098, -2.366, 6.691], [0.0, 4.732, 6.691]], "atoms_ang": ["Ge 0.000 0.000 2.709", "Ge 0.000 2.381 3.335", "Ge 0.000 2.178 5.788", "Ge 2.062 -1.191 3.335", "Ge 1.886 -1.089 5.788", "Ge 2.062 1.191 6.702", "Ge 2.036 1.175 9.206", "Ge -2.062 -1.191 3.335", "Ge -1.886 -1.089 5.788", "Ge -2.062 1.191 6.702", "Ge -2.036 1.175 9.206", "Ge 0.000 -2.381 6.702", "Ge 0.000 -2.351 9.206", "Ge 0.000 0.000 10.037", "Ge 0.000 0.000 12.530", "Bi 0.000 0.000 0.000"]}}, "path_r2SCAN": {"columns": ["strain_percent", "stress_GPa", "energy_meV_per_atom", "volume_change_percent", "strain_along_x_percent", "strain_along_y_percent", "the_Ge–Ge_bond_that_stretches_most_ang", "gap_eV"], "rows": ["0.0 | 0.04 | 0.0 | 0.0 | 0.0 | 0.0 | 2.504 | 0.0", "1.0 | 0.77 | 0.6 | 0.5 | -0.3 | -0.3 | 2.519 | 0.0", "2.5 | 2.13 | 3.9 | 1.3 | -0.6 | -0.6 | 2.546 | 0.0", "5.0 | 4.5 | 16.6 | 2.9 | -1.0 | -1.0 | 2.598 | 0.0", "7.5 | 6.66 | 37.4 | 4.6 | -1.4 | -1.4 | 2.66 | 0.0", "10.0 | 8.59 | 65.7 | 6.5 | -1.6 | -1.6 | 2.731 | 0.0", "11.2 | 9.33 | 82.1 | 7.4 | -1.8 | -1.8 | 2.77 | 0.0", "11.9 | 9.81 | 90.8 | 7.7 | -1.9 | -1.9 | 2.789 | 0.0", "12.5 | 9.64 | 100.3 | 9.1 | -1.5 | -1.5 | 2.817 | 0.0", "15.0 | 11.0 | 138.6 | 10.3 | -2.1 | -2.1 | 2.902 | 0.0", "17.5 | 11.2 | 179.3 | 12.3 | -2.2 | -2.2 | 3.038 | 0.0", "18.8 | 11.2 | 199.6 | 13.2 | -2.3 | -2.3 | 3.121 | 0.0", "20.0 | 10.2 | 219.3 | 14.5 | -2.3 | -2.3 | 3.294 | 0.0"]}, "path_PBEsol_strain_percent_and_stress_GPa": "0.0 0.06; 1.0 0.72; 2.5 1.99; 5.0 4.33; 7.5 6.38; 10.0 8.23; 12.5 9.56; 15.0 10.5; 17.5 10.9; 20.0 10.5", "path_RPBE_strain_percent_and_stress_GPa": "0.0 0.02; 1.0 0.63; 2.5 1.82; 5.0 3.75; 7.5 5.45; 10.0 6.86; 12.5 7.96; 15.0 8.52; 16.2 8.63; 17.0 8.63; 17.5 8.55; 18.1 8.5; 18.8 8.06; 20.0 7.07", "at_the_highest_stress_r2SCAN": {"space_group": "R3m (160)", "stresses_xx_yy_zz_yz_xz_xy_GPa_tension_positive": [-0.05, -0.05, 11.2, 0.0, 0.0, 0.0], "bonds_in_the_cell_with_their_lengths_unstrained_and_here_ang": ["3 Ge–Ge: 2.50 to 3.04", "1 Ge–Ge: 2.49 to 2.84", "1 Ge–Bi: 2.71 to 3.09", "3 Ge–Ge: 2.46 to 2.76", "3 Ge–Bi: 2.71 to 2.75", "6 Ge–Ge: 2.46 to 2.49", "3 Ge–Ge: 2.46 to 2.48", "3 Ge–Ge: 2.49 to 2.50", "9 Ge–Ge: 2.50 to 2.51"], "structure": {"cell_ang": [[-4.006, -2.313, 7.862], [4.006, -2.313, 7.862], [0.0, 4.625, 7.862]], "atoms_ang": ["Ge 0.000 0.000 3.242", "Ge 0.000 2.362 3.983", "Ge 0.000 2.192 6.741", "Ge 2.045 -1.181 3.983", "Ge 1.898 -1.096 6.741", "Ge 2.012 1.161 7.796", "Ge 1.987 1.147 10.834", "Ge -2.045 -1.181 3.983", "Ge -1.898 -1.096 6.741", "Ge -2.012 1.161 7.796", "Ge -1.987 1.147 10.834", "Ge 0.000 -2.323 7.796", "Ge 0.000 -2.295 10.834", "Ge 0.000 0.000 11.822", "Ge 0.000 0.000 14.661", "Bi 0.000 0.000 0.149"]}}, "gaps_there_on_HSE06's_mesh_eV": {"HSE06": 0.0, "r2SCAN": 0.0}, "notes_on_the_results": {"doubts": ["HSE06's estimate is rough, since on its coarser k-mesh the same estimate of r²SCAN's own stress is 7% off.", "In r²SCAN the structure changes abruptly, or the stress dips, just past 11.9% strain and 9.81 GPa, so its highest stress may be another form's."]}, "run_times": ["r²SCAN relaxation of the crystal, in VASP, 2 runs (2 atoms): 35 to 154 s each on 16 vCPUs (AMD EPYC).", "r²SCAN relaxations of the crystal with its guest, in VASP (16 atoms): 3,479 s on 32 vCPUs (AMD EPYC).", "r²SCAN relaxation of the crystal, in VASP (16 atoms): 6,071 s on 32 vCPUs (AMD EPYC).", "r²SCAN relaxations along the path, in VASP, 11 runs (16 atoms): 1,301 to 4,372 s each on 32 vCPUs (AMD EPYC, Intel Xeon).", "r²SCAN relaxations along the path, in VASP, 3 runs (2 atoms): 599 to 1,359 s each on 16 vCPUs (AMD EPYC).", "r²SCAN phonons and stiffness of the unstrained crystal, in VASP (32 atoms): 3,230 s on 32 vCPUs (AMD EPYC).", "r²SCAN phonons and stiffness of the strained crystal, in VASP (32 atoms): 3,542 s on 32 vCPUs (AMD EPYC).", "r²SCAN single point at the peak, and a trial of moments, in VASP (16 atoms): 1,031 s on 32 vCPUs (Intel Xeon).", "HSE06 single point at the peak, in VASP (16 atoms): 2,167 s on 32 vCPUs (AMD EPYC).", "r²SCAN single point at the peak, in VASP (16 atoms): 124 s on 32 vCPUs (AMD EPYC).", "PBEsol relaxation of the crystal, in VASP (16 atoms): 1,502 s on 32 vCPUs (AMD EPYC).", "PBEsol relaxations along the path, in VASP, 5 runs (16 atoms): 1,272 to 2,296 s each on 32 vCPUs (AMD EPYC).", "PBEsol relaxation of the crystal, in VASP (2 atoms): 47 s on 16 vCPUs (AMD EPYC).", "PBEsol relaxations along the path, in VASP (2 atoms): 246 s on 16 vCPUs (AMD EPYC).", "RPBE relaxation of the crystal, in VASP (16 atoms): 373 s on 32 vCPUs (AMD EPYC).", "RPBE relaxations along the path, in VASP, 9 runs (16 atoms): 1,004 to 3,585 s each on 32 vCPUs (AMD EPYC).", "RPBE relaxation of the crystal, in VASP (2 atoms): 286 s on 16 vCPUs (AMD EPYC).", "RPBE relaxations along the path, in VASP (2 atoms): 267 s on 16 vCPUs (Intel Xeon)."]}